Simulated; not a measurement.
{"formula": "VMo15", "space_group": "Cmmm", "property": "plasma frequency and Fermi velocity", "method": {"name": "r²SCAN", "program": "The DFT code and BoltzTraP2 26.3.1", "known_error": "In our tests on 28 metals, its plasma frequencies missed the measured ones by 13% in the median and were mostly too high, most of all in the magnets Fe and FeSn, at 1.7 and 2.6 times the measured."}, "notes": ["BoltzTraP2 interpolated the bands from 2496 irreducible k-points. The sums over the Fermi surface are at 300 K, without spin–orbit coupling. The plasma frequency is Drude's, unscreened. All electrons are taken to have one mean free path λ, which isn't calculated. Correlations that make electrons heavier are left out."], "values": {"plasma_frequency_eV": 7.85, "rms_fermi_velocity_1e5_m_per_s": 8.41, "resistivity_times_mean_free_path_1e-16_ohm_m2": 7.12, "lowest_plasma_frequency_eV": 7.63, "highest_plasma_frequency_eV": 8.01, "resistivity_times_mean_free_path_along_best_axis_1e-16_ohm_m2": 6.87, "resistivity_times_mean_free_path_along_worst_axis_1e-16_ohm_m2": 7.54}, "structure": {"cell": {"a": 6.281, "b": 8.883, "c": 8.881}, "sites": [["V", "2a", 0, 0, 0], ["Mo", "2b", 0.5, 0, 0], ["Mo", "2c", 0.5, 0, 0.5], ["Mo", "2d", 0, 0, 0.5], ["Mo", "4e", 0.25, 0.25, 0], ["Mo", "4f", 0.25, 0.25, 0.5], ["Mo", "8n", 0, 0.249, 0.2485], ["Mo", "8o", 0.2488, 0, 0.2483]], "relaxed_in": "r²SCAN", "starting_structure": "a guess, made by putting other elements into another crystal's structure, and relaxing or resizing it with learned potentials"}, "ground_state": {"method": "r²SCAN", "program": "dft", "energy_above_hull_meV_per_atom": 0, "magnetic_order": "none"}, "notes_on_the_results": {"notes": ["The plasma frequency is 8.01 eV along a, 7.90 along b and 7.63 along c, with a root mean square of 7.85. On their own k-mesh, these sums have 0.52 states per eV and atom at the Fermi level.", "The resistivity times λ is 6.87 × 10⁻¹⁶ Ω m² along a, 6.99 along b and 7.54 along c, with a harmonic mean of 7.12."]}, "run_times": {"this_property": ["r²SCAN single point with band energies, 13 runs (16 atoms, 245 k-points): from 12 s (bands at 64 k-points) to 45 s (bands at 624 k-points) on 16 vCPUs (AMD EPYC), summing to 7.5 min.", "BoltzTraP2, band interpolation and Boltzmann transport, 5 runs (16 atoms): from 13 s (21 bands, 64 irreducible k-points) to 58 s (22 bands, 2,496 irreducible k-points) on 4 vCPUs (Intel Xeon), summing to 2.3 min.", "Together these used 2.1 vCPU-hours."]}}